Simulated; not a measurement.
{"material": "Pm-3m AuZn(111) on P6₃/mmc BN(0001)", "family": "metals on semiconductors and insulators", "design": {"substrate": "BN", "film": "AuZn", "fit": 1}, "method": "One abrupt interface between two stoichiometric slabs in vacuum, at 0 K, with the film strained to the substrate. Indices are on the axes of each space group's standard setting. Each crystal was relaxed beforehand in r²SCAN+rVV10 in VASP. The learned potential PET-MAD ranked its faces and endings, and with D3 chose the arrangement, and but for magnetic metals and some other magnets set the film's thinning and inner displacements and each slab's far face, which DFT holds as they are. r²SCAN+rVV10 in our DFT code (PAW, 480 eV, dipole correction) relaxed up to 6 Å on each side of the interface, and the same atoms of each slab alone, for up to three pairs of endings. The values are those of the pair with the highest work of separation less the cost of its two cuts, which is the potential's less what the bare slabs gain in DFT. Band edges are those of the unstrained bulk crystals in HSE06, plus any spin–orbit shift from r²SCAN in VASP, lined up by the atoms' potentials in each slab's middle, and followed to the interface along any field there.", "check_against_measurements": {"summary": "The barriers were compared with published measurements on 249 pairs, whatever face was measured and with a pair's two barriers related by its measured gap, and were 0.45 eV off for electrons and 0.53 for holes (root mean square), with the largest misses on wide gaps. Their differences between two substrates under one metal beat predicting none, though for electrons only narrowly without the gaps of over 5 eV, but those between two metals on one substrate didn't: they were 0.44 eV off against 0.38, though 70% of those measured at 0.2 eV or more had the right sign. The works were compared with those of 62 pairs, mostly from liquid drops on ceramics or glass and then raised by 28% (the median by which the solid metals' calculated surface energies exceed their liquids' measured surface tensions), and were 0.76 J/m² too high on average, most of all on nitrides, SiC and diamond, and their differences were worse than predicting none (1.04 against 0.54 J/m²). The dipole is unchecked. Where two metals' barriers were calculated to differ by 0.65 eV or more, the measured difference was typically a third of that, so a ranking of metals is the calculation's, and may not hold in real contacts. The 25 electron barriers that were calculated at 0.6 eV or less, with 1.5 eV or more for holes, were 0.5 eV too low on average. About a fifth of the library was added after this comparison: most of its magnets, ordered alloys and semimetals, every crystal of over 24 atoms, and those with Pr, Nd or a noble gas. Eleven electron barriers with those metals, seven of them Cr's, were then 0.77 eV off, or 0.43 without Cr on BN, which was 2.2 eV too low. Three more were stopped unfinished.", "properties": {"electron barrier": {"bar": "missed, with an error in a change of substrate of 0.63 eV, against a bar of 0.40 and 1.31 for predicting no change", "least_change_taken_as_resolved": "0.65 eV"}, "hole barrier": {"bar": "missed, with an error in a change of substrate of 0.80 eV, against a bar of 0.40 and 1.71 for predicting no change", "least_change_taken_as_resolved": "0.8 eV"}}, "failed": {"a barrier's change between two metals on one substrate": "an error of 0.44 eV, against a bar of 0.40 and 0.38 for predicting no change", "work of separation": "an error in a change of 1.04 J/m², against a bar of 0.45 and 0.54 for predicting no change"}}, "known_limit": "Against measurements of liquid metals on crystals with a gap, this method's works of separation did worse than predicting no change. They are those of ideal, clean faces, and can be many times the measured ones, above all on diamond, SiC and nitrides.", "warnings": ["Nothing tests how far the two crystals would react in time, or whether this interface could be grown. Other faces, endings or oxygen contents can give very different values."], "substrate": {"formula": "BN", "space_group": "P6_3/mmc", "lattice_lengths_A": [2.502, 2.502, 6.471], "face": "(0001)", "cells_in_the_ending": 1, "outer_planes_before_relaxing": "BN, BN at 3.2 Å", "on_the_relaxed_bare_face": "each element's outermost atom lies at a depth of 0.0 Å for B and 0.0 Å for N", "hse06_gap_eV": 5.52, "r2scan_rvv10_gap_without_spin_orbit_coupling_eV": 4.72, "spin_orbit_coupling_included": false, "bare_ionisation_energy_eV": 6.58, "bare_electron_affinity_eV": 1.07}, "film": {"formula": "AuZn", "space_group": "Pm-3m", "lattice_lengths_A": [3.14, 3.14, 3.14], "face": "(111)", "cells_in_the_ending": 1, "outer_planes_before_relaxing": "Au, Zn at 0.9 Å, Au at 1.8 Å, Zn at 2.7 Å", "on_the_relaxed_bare_face": "each element's outermost atom lies at a depth of 0.0 Å for Au and 0.4 Å for Zn", "note": "The lattice lengths are the unstrained crystal's, and the bare levels the strained film's.", "bare_work_function_eV": 4.63}, "fit": "1 cell of AuZn(111) on 3 of BN(0001), with [1-10] along [1-100], in 16.3 Å² and 50 atoms; the film is strained by −2.4% and −2.4% in the plane and +2.9% along its normal", "values": {"electron_barrier_eV": 2.64, "hole_barrier_eV": 2.87, "work_of_separation_J_per_m2": 0.5, "shortest_distance_across_A": 3.04, "interface_dipole_eV": 0.92}, "standard_errors": {}, "definitions": {"electron_barrier_eV": "The substrate's conduction edge less the Fermi level.", "hole_barrier_eV": "The Fermi level less the substrate's valence edge.", "work_of_separation_J_per_m2": "The energy to part the interface into two relaxed slabs, with the film still strained.", "shortest_distance_across_A": "The shortest distance between an atom of the substrate and one of the film.", "interface_dipole_eV": "How far joining raises the film's levels against the substrate's, from where a common vacuum level puts them."}, "search": ["the learned potential PET-MAD, with D3's dispersion, relaxed 32 placings of 2 pairs of endings, and has a work of separation of 0.47 J/m² for this one", "BN ends, before relaxing and in one cell of its face, in BN, BN at 3.2 Å", "AuZn ends, before relaxing and in one cell of its face, in Au, Zn at 0.9 Å, Au at 1.8 Å, Zn at 2.7 Å"], "other_endings": ["in the same DFT with AuZn ending in Zn, Au at 0.9 Å, Zn at 1.8 Å, Au at 2.7 Å, which ranks 0.03 J/m² behind: electron barrier 2.32 eV, hole barrier 3.20 eV, dipole +1.09 eV and work of separation 0.47 J/m², with a bare work function of 4.47 eV for AuZn and Zn–N nearest across (its joined cell's furthest atom, of Zn, moved 0.23 Å)"], "bonding": "shortest distance across 3.04 Å (Au–N, the film's atom first); contacts within 1.17 times their covalent radii and 0.7 Å of both atoms' shortest: none", "structure": {"cell_A": [[0.0, 4.334, 0.0], [-3.753, -2.167, 0.0], [0.0, 0.0, 44.8]], "symbols": "B N B N B N B N B N B N B N B N B N B N B N B N B N B N B N B N B N B N Zn Au Zn Au Zn Au Zn Au Zn Au Zn Au Zn Au", "substrate_atoms": 36, "positions_from_the_learned_potential_A": [[-2.49, 1.44, 6.79], [-1.23, 0.72, 6.79], [-1.26, 0.71, 10.11], [-2.51, 1.44, 10.11], [-2.5, 1.44, 13.48], [-1.25, 0.72, 13.48], [-1.25, 0.72, 16.72], [-2.5, 1.44, 16.72], [-2.5, 1.45, 20.07], [-1.25, 0.73, 20.07], [-1.26, 0.73, 23.37], [-2.51, 1.45, 23.37], [-3.74, -0.72, 6.79], [-2.49, 2.89, 6.79], [-2.51, 2.88, 10.11], [-0.01, 1.44, 10.11], [-3.75, -0.72, 13.48], [-2.5, -1.44, 13.48], [-2.5, -1.44, 16.72], [-3.75, -0.72, 16.72], [-3.75, -0.72, 20.07], [-2.5, -1.44, 20.07], [-2.51, -1.44, 23.37], [-0.01, 1.45, 23.37], [-1.23, 3.61, 6.79], [-3.74, 0.72, 6.79], [-0.01, 2.88, 10.11], [-1.26, 3.6, 10.11], [-1.25, 3.61, 13.48], [0.0, 2.89, 13.48], [0.0, 2.89, 16.72], [-1.25, 3.61, 16.72], [-1.25, -0.72, 20.07], [-3.75, 0.73, 20.07], [-0.01, 2.9, 23.37], [-1.26, -0.72, 23.36], [-1.2, 3.61, 38.01], [-3.7, -0.72, 37.38], [-2.44, 1.44, 36.5], [-1.19, 3.6, 35.3], [-3.69, -0.73, 34.51], [-2.44, 1.44, 33.56], [-1.19, 3.61, 32.62], [-3.69, -0.73, 31.69], [-2.44, 1.44, 30.75], [-1.19, 3.61, 29.79], [-3.69, -0.72, 29.01], [-2.45, 1.44, 27.89], [-1.2, 3.61, 26.86], [-3.7, -0.73, 26.41]], "relaxed_positions_A": [[-2.49, 1.44, 6.79], [-1.23, 0.72, 6.79], [-1.26, 0.71, 10.11], [-2.51, 1.44, 10.11], [-2.5, 1.44, 13.48], [-1.25, 0.72, 13.48], [-1.25, 0.72, 16.72], [-2.5, 1.44, 16.72], [-2.5, 1.45, 20.05], [-1.25, 0.73, 20.05], [-1.26, 0.73, 23.35], [-2.51, 1.45, 23.34], [-3.74, -0.72, 6.79], [-2.49, 2.89, 6.79], [-2.51, 2.88, 10.11], [-0.01, 1.44, 10.11], [-3.75, -0.72, 13.48], [-2.5, -1.44, 13.48], [-2.5, -1.44, 16.72], [-3.75, -0.72, 16.72], [-3.75, -0.72, 20.05], [-2.5, -1.44, 20.05], [-2.5, -1.44, 23.35], [-0.01, 1.45, 23.36], [-1.23, 3.61, 6.79], [-3.74, 0.72, 6.79], [-0.01, 2.88, 10.11], [-1.26, 3.6, 10.11], [-1.25, 3.61, 13.48], [0.0, 2.89, 13.48], [0.0, 2.89, 16.72], [-1.25, 3.61, 16.72], [-1.25, -0.72, 20.05], [-3.75, 0.73, 20.05], [-0.0, 2.9, 23.35], [-1.26, -0.72, 23.35], [-1.18, 3.64, 38.01], [-3.68, -0.7, 37.38], [-2.43, 1.47, 36.5], [-1.18, 3.63, 35.3], [-3.68, -0.7, 34.51], [-2.43, 1.47, 33.56], [-1.18, 3.64, 32.62], [-3.68, -0.7, 31.69], [-2.42, 1.47, 30.72], [-1.18, 3.63, 29.79], [-3.69, -0.72, 29.02], [-2.46, 1.41, 27.87], [-1.21, 3.59, 26.86], [-3.71, -0.74, 26.4]], "largest_force_eV_per_A": 0.017}, "run_times": ["structure search with the learned potential PET-MAD and D3 (50 atoms): 139 s on 16 vCPUs (AMD EPYC).", "r²SCAN+rVV10 potentials and edges of a bulk crystal in our DFT code (4 atoms): 3 s on 16 vCPUs (AMD EPYC).", "HSE06 band edges of a bulk crystal in our DFT code (4 atoms): 4 s on 16 vCPUs (AMD EPYC).", "r²SCAN+rVV10 relaxation of a slab in our DFT code, 5 runs (14 to 50 atoms): 26 to 123 s each on 16 vCPUs (Intel Xeon).", "r²SCAN+rVV10 single point of a slab in our DFT code, 5 runs (14 to 50 atoms): 43 to 171 s each on 16 vCPUs (Intel Xeon)."]}